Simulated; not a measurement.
{"formula": "Hf4IrPd3", "space_group": "Pm", "property": "orbital make-up of the electronic states", "method": {"name": "r²SCAN, with Löwdin's projections of the states", "program": "our DFT code", "known_error": "In our tests on 61 crystals, our DFT code and VASP agreed within 0.05 eV on a centre and 1 point on a share nine times in ten, but another choice of orbitals often changes a share by 10 to 60% of itself, and typically moves a centre by 0.1 eV, or by 0.3 for an early metal's d and 0.7 for a metal's p."}, "notes": ["Our DFT code projects the states on free atoms' orbitals, made orthogonal by Löwdin's method, and our own script averages over energy, so counts and shares are approximate.", "A shell's centre is the mean energy of the middle 80% of its filled states, over all its element's atoms, and its marks are the means around their 10% and 90% points. Its count includes its share of the bonds, so a formally empty shell has one too.", "Energies are from the Fermi level, and states are counted down to −12 eV, or −17 for Hf 5d. A shell may have gaps between its marks, so its centre is a mean and needn't be a level. Weight in a distant band can pull a mark far out, and the centre too.", "Densities of states are of both spins, and are converged to about 5%, except beside narrow peaks and in dips. Those at the Fermi level are averaged over about 0.1 eV, so beside a steep edge they take in its tail.", "The rest of the states lies in shells that aren't named, such as most elements' outer s, or in no orbital, as between the atoms. Most metals' empty p shells aren't projected on, so their neighbours' counts and shares take in part of that weight.", "These states are calculated without spin–orbit coupling, which would split Hf 5d and Ir 5d."], "values": {"filled_shells": {"Hf 5d": {"electrons_per_atom": 2.9, "centre_eV": -2.68, "lower_mark_eV": -5.2, "upper_mark_eV": -0.3}, "Ir 5d": {"electrons_per_atom": 7.9, "centre_eV": -3.34, "lower_mark_eV": -5.0, "upper_mark_eV": -2.0}, "Pd 4d": {"electrons_per_atom": 9.1, "centre_eV": -4.1, "lower_mark_eV": -5.3, "upper_mark_eV": -2.6}}, "states_at_the_fermi_level_per_eV_per_atom": 0.69, "mean_states_per_eV_per_atom_in_ranges_from_the_fermi_level": {"−1.5 to 0 eV": 0.56, "−0.3 to 0 eV": 0.74, "0 to 0.3 eV": 0.68, "0 to 1.5 eV": 0.72}, "shares_at_the_fermi_level_percent": {"Hf 5d": 68, "Pd 4d": 7, "Ir 5d": 3, "the rest": 22}, "states_at_the_fermi_level_per_eV_per_atom_of_its_element": {"Hf 5d": 0.93, "Ir 5d": 0.16, "Pd 4d": 0.13}}, "structure": {"cell": {"a": 5.383, "b": 4.408, "c": 6.199, "beta": 89.51}, "sites": [["Hf", "1a", 0, 0, 0], ["Hf", "1a", 0.2292, 0, 0.4974], ["Hf", "1b", 0.5126, 0.5, 0.8587], ["Hf", "1b", 0.7089, 0.5, 0.3413], ["Ir", "1a", 0.5218, 0, 0.1288], ["Pd", "1a", 0.7103, 0, 0.6251], ["Pd", "1b", 0.0241, 0.5, 0.7105], ["Pd", "1b", 0.1941, 0.5, 0.2224]], "relaxed_in": "r²SCAN", "starting_structure": "a guess, made by putting other elements into another crystal's structure, and relaxing or resizing it with learned potentials"}, "ground_state": {"method": "r²SCAN", "program": "our DFT code", "energy_above_hull_meV_per_atom": 1, "magnetic_order": "none"}, "notes_on_the_results": {"notes": ["Within 1.5 eV of the Fermi level the density of states, per eV and atom and averaged over about 0.1 eV, is highest (1.13) at +1.40 eV. Within 1.5 eV of the Fermi level it is lowest (0.39) at the lower end of that range."]}, "run_times": {"this_property": ["Our DFT code, r²SCAN single point with density of states (8 atoms, 336 k-points, 1,980-point k-mesh for the density of states): 85 s on 16 vCPUs (AMD EPYC)."]}}